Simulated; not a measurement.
{"material": "amorphous As₂₉Si₁₃Ge₅S₅₃", "family": "chalcogenide glasses", "design": {"Ge": 5, "As": 29, "Sb": 0, "Si": 13, "Ga": 0, "chalcogens": {"S": 100}}, "nominal_atomic_percent": {"As": 29, "Si": 13, "Ge": 5, "S": 53.0}, "method": "One small cell of this glass, which a learned potential quenched from the melt. r²SCAN-D3 in the DFT code relaxed the atoms without spin, in a cell whose volume the potential had set, and HSE06 was run on the result. A gap lies between a cell's highest filled and lowest empty levels at Γ. The gap without tail states leaves about four orbitals per hundred atoms out of each band. The formation energy is from the elements' crystals, with no correction. The quench is many orders of magnitude faster than any real melt's, and the glass has no hydrogen or pores, so a deposited film may be denser or lighter. This composition may crystallise or unmix when it is really melted. In tests r²SCAN-D3 lowered the potential's resting cells by 20 to 75 meV/atom, so the potential's structures are approximate.", "check_against_measurements": "None of these values has been checked against measurements.", "atoms_in_the_cell": {"As": 24, "Ge": 4, "S": 43, "Si": 10}, "shows_crystalline_order": false, "formation_energy_ev_per_atom": -0.284, "r2scan_gap_ev": 0.883, "r2scan_gap_without_tail_states_ev": 2.029, "hse06_gap_ev": 1.384, "hse06_gap_without_tail_states_ev": 2.603, "relaxation": {"converged": true, "steps": 13, "energy_change_ev": -1.288, "largest_force_left_ev_per_angstrom": 0.033}, "structure_from_the_learned_potential": {"cubic_cell_side_angstrom": 13.345, "positions_angstrom": {"As": [[0.74, 5.86, 2.448], [10.154, 2.491, 10.026], [1.582, 3.618, 1.744], [12.531, 3.016, 9.214], [6.305, 1.804, 3.014], [5.155, 1.241, 6.191], [1.436, 9.231, 7.221], [1.46, 4.103, 12.577], [6.129, 11.076, 8.921], [12.301, 4.52, 3.542], [10.651, 5.379, 1.874], [12.837, 7.786, 7.847], [12.517, 6.419, 0.571], [12.787, 0.587, 8.668], [3.58, 0.182, 4.542], [11.678, 0.746, 6.408], [2.619, 6.656, 7.789], [9.938, 1.434, 1.832], [1.519, 1.556, 5.154], [11.492, 13.026, 12.372], [7.647, 0.383, 1.424], [8.264, 8.322, 9.912], [4.687, 11.808, 10.894], [10.777, 0.1, 9.954]], "Ge": [[9.904, 9.622, 8.543], [8.946, 6.909, 7.186], [4.521, 8.775, 12.558], [9.464, 12.032, 8.373]], "S": [[2.121, 2.006, 7.302], [9.945, 8.736, 6.435], [9.084, 2.51, 8.01], [8.653, 10.301, 2.417], [4.314, 8.804, 3.828], [4.49, 2.694, 11.147], [11.636, 9.745, 1.308], [4.776, 3.916, 0.996], [1.92, 5.377, 6.019], [11.069, 12.929, 2.536], [3.374, 11.648, 5.805], [3.772, 4.771, 8.641], [1.073, 9.133, 5.023], [10.065, 7.174, 3.142], [0.82, 6.512, 9.167], [0.128, 13.132, 5.43], [9.049, 5.15, 5.804], [3.842, 0.613, 0.214], [12.648, 4.689, 12.487], [1.046, 1.986, 11.821], [12.15, 3.864, 7.119], [7.228, 1.616, 12.913], [9.055, 8.183, 13.053], [2.959, 7.979, 0.607], [9.624, 11.814, 12.777], [5.871, 7.165, 11.778], [2.897, 13.045, 10.158], [10.365, 12.261, 6.32], [7.353, 10.274, 10.652], [11.962, 9.211, 9.396], [7.619, 3.696, 3.062], [10.693, 1.667, 13.042], [7.379, 12.909, 8.466], [7.937, 4.866, 13.052], [3.613, 9.799, 10.801], [5.439, 10.167, 0.698], [6.479, 6.8, 1.887], [12.944, 2.702, 2.338], [2.409, 11.008, 2.406], [7.043, 0.898, 4.937], [4.788, 3.394, 5.546], [7.038, 7.626, 8.112], [10.007, 5.877, 8.882]], "Si": [[5.203, 2.195, 13.098], [10.086, 4.298, 7.453], [3.796, 9.474, 1.873], [7.374, 6.914, 13.298], [9.823, 8.677, 1.683], [3.152, 3.85, 6.855], [3.018, 1.208, 11.644], [2.79, 10.205, 4.339], [10.228, 11.351, 1.418], [6.714, 4.717, 1.449]]}}, "structure_relaxed_by_dft": {"cubic_cell_side_angstrom": 13.345, "positions_angstrom": {"As": [[1.113, 5.532, 2.505], [9.944, 2.697, 9.952], [1.691, 3.271, 1.714], [12.423, 3.206, 9.151], [6.406, 1.695, 3.164], [4.875, 1.429, 6.224], [1.478, 9.291, 7.297], [1.683, 4.032, 12.589], [6.059, 11.092, 8.882], [12.435, 4.334, 3.403], [10.976, 5.313, 1.634], [12.923, 7.986, 8.094], [12.995, 6.37, 0.586], [12.789, 0.773, 8.606], [3.476, 0.312, 4.501], [11.654, 0.876, 6.352], [2.693, 7.091, 7.902], [9.989, 1.213, 1.869], [1.448, 1.715, 5.155], [11.28, 13.093, 12.259], [7.689, 0.106, 1.717], [8.146, 8.296, 9.928], [4.704, 11.78, 10.895], [10.721, 0.341, 9.846]], "Ge": [[9.905, 9.643, 8.696], [8.905, 7.066, 7.23], [4.538, 8.784, 12.579], [9.402, 12.093, 8.408]], "S": [[1.891, 2.227, 7.353], [9.969, 8.885, 6.557], [8.956, 2.682, 7.937], [8.781, 10.103, 2.331], [4.262, 8.918, 3.877], [4.79, 2.497, 11.198], [11.682, 9.531, 0.946], [4.804, 3.656, 1.143], [1.953, 5.706, 6.239], [11.269, 12.71, 2.216], [3.301, 11.787, 5.764], [3.881, 4.547, 8.861], [0.943, 9.303, 5.081], [10.242, 7.009, 3.002], [1.076, 7.05, 9.517], [0.151, 13.234, 5.423], [8.992, 5.393, 5.779], [3.602, 0.54, 0.187], [12.886, 4.635, 12.503], [1.211, 2.074, 11.497], [12.065, 4.01, 7.06], [7.155, 1.211, 13.154], [9.091, 7.855, 12.988], [2.969, 7.976, 0.61], [9.504, 11.749, 12.659], [5.804, 7.111, 11.799], [2.978, 12.993, 10.057], [10.438, 12.298, 6.425], [7.19, 10.221, 10.627], [11.962, 9.552, 9.528], [7.758, 3.541, 2.998], [10.452, 1.69, 13.04], [7.338, 12.972, 8.546], [7.803, 4.643, 12.912], [3.588, 9.798, 10.83], [5.407, 10.182, 0.727], [6.543, 6.583, 1.896], [12.928, 2.537, 2.106], [2.275, 10.997, 2.369], [6.906, 1.009, 5.221], [4.369, 3.488, 5.413], [6.954, 7.687, 8.094], [9.973, 5.965, 8.92]], "Si": [[5.169, 1.954, 13.215], [10.02, 4.455, 7.398], [3.738, 9.497, 1.909], [7.313, 6.694, 13.266], [9.912, 8.472, 1.545], [3.067, 4.061, 7.086], [3.138, 1.182, 11.519], [2.66, 10.299, 4.354], [10.287, 11.119, 1.211], [6.744, 4.501, 1.415]]}}, "run_times": ["a learned potential's quench at 0.5 K/ps in LAMMPS, 4 melts to a run, 4 runs (400 atoms): 4,575 to 6,637 s each on 4 vCPUs (AMD EPYC, Intel Xeon).", "a learned potential's quench of 6 small cells in LAMMPS (83 atoms): 276 s on 4 vCPUs (AMD EPYC).", "r²SCAN-D3 relaxation, 6 runs (77 to 83 atoms): 72 to 190 s each on 16 vCPUs (AMD EPYC).", "r²SCAN-D3 single point, 6 runs (77 to 83 atoms): 7 to 17 s each on 16 vCPUs (AMD EPYC, Intel Xeon).", "HSE06 single point, 6 runs (77 to 83 atoms): 19 to 45 s each on 16 vCPUs (AMD EPYC, Intel Xeon)."]}